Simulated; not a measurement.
{"subject": "Diffusion of N along the Σ3 (111)[1-10] symmetric tilt boundary of Mo (bcc)", "series": ["Solutes and the host's own atoms diffusing along the Σ3 (111)[1-10] symmetric tilt boundary of Mo (bcc), in which the moving element changes", "Diffusion of N along grain boundaries of Mo (bcc), in which the boundary changes", "Diffusion of N along the Σ3 (111)[1-10] symmetric tilt boundary of metals, in which the host changes"], "method": "Plane-wave PAW r²SCAN, at a cutoff of 510 eV, with no spin–orbit coupling, zero-point energy, tunnelling or entropy. The periodic cell has 120 sites and one defect, 8.9 Å from its images. Its size is fixed, as are the atoms at its second boundary, 13.9 Å away. The perfect crystal's cell has 128 sites, and meshes that are about as dense. A learned potential proposed the defect's forms and the hops between them, some of several atoms at once, within about 4.5 Å of the boundary. An optimiser of ours then relaxed on r²SCAN's forces the forms that might be lowest, and the forms and saddles of the lowest routes, aiming at 0.03 eV/Å, on 6 k-points and with a Gaussian smearing of 0.25 eV. Those runs had no spin. Hops in which atoms pass from site to site in a ring round the cell were left out. Each relaxed hop was traced from end to end, in steps that move no atom by more than about 1 Å, so a short one may have no points but its ends and its top. No frequencies were calculated. Each energy is a single point on 30 k-points, with a search for lower electronic states, extrapolated from a smearing of 0.15 eV. There the program solves a few k-points and interpolates to the rest, and the search's trials take a coarser mesh. The other methods are such single points on r²SCAN's deciding structures, on 30 k-points, scaled to their own volume of Mo: PBEsol (480 eV, lengths × 0.9932) and RPBE (480 eV, lengths × 1.008). Lengths, charges and moments are r²SCAN's. A route is a chain of hops that carries N on without end, at least partly along the named direction, and its migration barrier is its highest point over that defect's lowest form. Each activation energy counts from the lowest state in its own cell, so where the boundary binds the mover it can have a higher one than the crystal and still carry more. An activation energy adds the cost of forming that defect from the lowest state of N in the same cell, with the host's atoms taken from or given to the perfect crystal. N was made to travel only as an interstitial.", "known_errors": "In random cases without a gap, a second search, twice as hard and on another potential, changed the easiest direction's value by 0.03 eV on average (2% of the mean value), and by over 0.1 eV in 4 of 32, and the other direction's by 0.02 eV on average (1% of the mean value), and by over 0.1 eV in 3 of 32. In tests, mostly of metals' grain boundaries, a new search in a cell of about twice the area changed the easiest direction's value by 0.15 eV on average (8% of the mean value), and by over 0.1 eV in 7 of 12, and the other direction's by 0.13 eV on average (6% of the mean value), and by over 0.1 eV in 3 of 11. One ordered boundary or interface at 0 K isn't a real one, which is more disordered and has many routes.", "lab_check": "This sort missed its lab check, of activation energies in metals. Differences between guests in one metal were off by 0.41 eV, or 148% of their measured size. Differences between metals' self-diffusion were off by 0.50 eV, or 54% of their measured size. Most guests' measurements are of the triple product, which includes segregation, and were compared with the route's top over the guest in the perfect crystal. The median of three of our higher-energy boundaries stood for a polycrystal. Each was taken in its easiest direction, though a real polycrystal needs the harder ones too.", "clean_boundary": {"method": "r²SCAN", "crystal": "bcc", "sigma": 3, "disorientation_deg": 60.0, "energy_J_m2": 2.026, "excess_volume_A": 0.26, "work_of_separation_J_m2": 4.41, "roomiest_hole_radius_A": 2.1, "roomiest_hole_radius_in_the_bulk_A": 1.76, "repeat_in_coincidence_cells": 1, "found_by": "A search of 2,861 trials on interatomic potentials, ranked by the learned PET-MAD, varied the grains' slide, the boundary's number of atoms and its repeat, at the crystal's composition. r²SCAN relaxed the lowest candidates, and this is the lowest of those that ended soundly, or the simplest that ties with it. Another form lies within 3% of its energy."}, "in_the_perfect_crystal": [{"defect": "N on a site", "searched": {"PET-MAD": {"starts": 5, "forms": 1}, "r²SCAN": {"forms": 1}}, "forms": [{"form": "A", "N": {"neighbours_A": {"Mo": [2.03, 2.12, 2.12, 2.12, 2.12]}, "next_atom_beyond_those_A": 3.45, "Voronoi_volume_A3": 12.8, "from_the_nearest_Mo_site_A": 1.37, "Bader_charge_e": -1.41}, "over_the_lowest_form_eV": {"r²SCAN": 0.0}}], "lowest_form_over_the_lowest_state_of_N_here_eV": {"r²SCAN": 1.05, "PBEsol": 0.96, "RPBE": 0.87}}, {"defect": "N as an interstitial", "searched": {"PET-MAD": {"starts": 18, "forms": 1, "paths": 10}, "r²SCAN": {"forms": 1, "paths": 1}}, "forms": [{"form": "A", "N": {"neighbours_A": {"Mo": [1.93, 1.93, 2.19, 2.19, 2.19, 2.19]}, "next_atom_beyond_those_A": 3.54, "Voronoi_volume_A3": 9.2, "Bader_charge_e": -1.54}, "over_the_lowest_form_eV": {"r²SCAN": 0.0}}], "lowest_form_over_the_lowest_state_of_N_here_eV": {"r²SCAN": 0.0, "PBEsol": 0.0, "RPBE": 0.0}, "main_hops": [{"hop": 1, "between_forms": ["A", "A"], "atoms_that_move_A": [["N", 1.57]], "N_at_the_top": {"neighbours_A": {"Mo": [1.95, 1.95, 1.95, 1.95]}, "next_atom_beyond_those_A": 2.87, "Voronoi_volume_A3": 10.0, "Bader_charge_e": -1.44}, "top_over_its_two_ends_eV": {"r²SCAN": [0.79, 0.79]}, "top_over_the_lowest_form_eV": {"r²SCAN": 0.79}}], "lowest_route_in_any_direction": {"hops_in_a_repeat": 2, "repeat_A": 3.15, "highest_hop": 1, "migration_barrier_eV": {"r²SCAN": 0.79, "PBEsol": 0.79, "RPBE": 0.68}}}], "at_the_boundary": [{"defect": "N on a site", "searched": {"PET-MAD": {"starts": 25, "forms": 10}, "r²SCAN": {"forms": 4}}, "forms": [{"form": "A", "N": {"height_A": 0.08, "neighbours_A": {"Mo": [2.04, 2.05, 2.1, 2.11, 2.12]}, "next_atom_beyond_those_A": 3.42, "Voronoi_volume_A3": 11.9, "from_the_nearest_Mo_site_A": 1.76, "Bader_charge_e": -1.45}, "over_the_lowest_form_eV": {"r²SCAN": 0.0}}], "lowest_form_over_the_lowest_state_of_N_here_eV": {"r²SCAN": 0.97, "PBEsol": 1.02, "RPBE": 0.89}}, {"defect": "N as an interstitial", "searched": {"PET-MAD": {"starts": 121, "forms": 67, "paths": 567}, "r²SCAN": {"forms": 7, "paths": 11, "further_tops_looked_at": 10}}, "forms": [{"form": "A", "N": {"height_A": 0.01, "neighbours_A": {"Mo": [2.11, 2.12, 2.12, 2.12, 2.17, 2.17]}, "next_atom_beyond_those_A": 3.41, "Voronoi_volume_A3": 10.3, "Bader_charge_e": -1.5}, "over_the_lowest_form_eV": {"r²SCAN": 0.0}}, {"form": "B", "N": {"height_A": 0.01, "neighbours_A": {"Mo": [2.1, 2.1, 2.12, 2.13, 2.17, 2.17]}, "next_atom_beyond_those_A": 3.4, "Voronoi_volume_A3": 10.3, "Bader_charge_e": -1.5}, "over_the_lowest_form_eV": {"r²SCAN": 0.0}}, {"form": "C", "N": {"height_A": 0.0, "neighbours_A": {"Mo": [2.1, 2.1, 2.13, 2.14, 2.17, 2.17]}, "next_atom_beyond_those_A": 3.4, "Voronoi_volume_A3": 10.3, "Bader_charge_e": -1.5}, "over_the_lowest_form_eV": {"r²SCAN": 0.0}}, {"form": "D", "N": {"height_A": 1.16, "neighbours_A": {"Mo": [1.94, 1.95, 2.07, 2.12, 2.13]}, "next_atom_beyond_those_A": 3.2, "Voronoi_volume_A3": 10.8, "Bader_charge_e": -1.45}, "over_the_lowest_form_eV": {"r²SCAN": 1.17}}], "lowest_form_over_the_lowest_state_of_N_here_eV": {"r²SCAN": 0.0, "PBEsol": 0.0, "RPBE": 0.0}, "main_hops": [{"hop": 1, "between_forms": ["C", "A"], "atoms_that_move_A": [["N", 1.71]], "N_at_the_top": {"height_A": 0.03, "neighbours_A": {"Mo": [2.0, 2.01, 2.03]}, "next_atom_beyond_those_A": 2.62, "Voronoi_volume_A3": 11.4, "Bader_charge_e": -1.33}, "top_over_its_two_ends_eV": {"r²SCAN": [1.17, 1.17]}, "top_over_the_lowest_form_eV": {"r²SCAN": 1.17}}, {"hop": 2, "between_forms": ["A", "B"], "atoms_that_move_A": [["N", 1.71]], "N_at_the_top": {"height_A": 0.02, "neighbours_A": {"Mo": [2.01, 2.01, 2.03]}, "next_atom_beyond_those_A": 2.62, "Voronoi_volume_A3": 11.4, "Bader_charge_e": -1.33}, "top_over_its_two_ends_eV": {"r²SCAN": [1.18, 1.18]}, "top_over_the_lowest_form_eV": {"r²SCAN": 1.18}}, {"hop": 3, "between_forms": ["D", "C"], "atoms_that_move_A": [["N", 1.67]], "N_at_the_top": {"height_A": 0.59, "neighbours_A": {"Mo": [1.92, 1.99, 2.13]}, "next_atom_beyond_those_A": 2.45, "Voronoi_volume_A3": 11.5, "Bader_charge_e": -1.39}, "top_over_its_two_ends_eV": {"r²SCAN": [0.45, 1.62]}, "top_over_the_lowest_form_eV": {"r²SCAN": 1.62}}, {"hop": 4, "between_forms": ["A", "B"], "atoms_that_move_A": [["N", 2.74]], "N_at_the_top": {"height_A": 0.85, "neighbours_A": {"Mo": [1.91, 1.94, 2.2, 2.29, 2.42, 2.46]}, "next_atom_beyond_those_A": 3.25, "Voronoi_volume_A3": 11.3, "Bader_charge_e": -1.44}, "top_over_its_two_ends_eV": {"r²SCAN": [1.89, 1.89]}, "top_over_the_lowest_form_eV": {"r²SCAN": 1.89}}, {"hop": 5, "between_forms": ["A", "D"], "atoms_that_move_A": [["N", 2.85]], "N_at_the_top": {"height_A": 0.83, "neighbours_A": {"Mo": [1.9, 1.94]}, "next_atom_beyond_those_A": 2.21, "Voronoi_volume_A3": 11.3, "Bader_charge_e": -1.44}, "top_over_its_two_ends_eV": {"r²SCAN": [1.93, 0.76]}, "top_over_the_lowest_form_eV": {"r²SCAN": 1.93}}], "lowest_route_along_[1-10]": {"hops_in_a_repeat": 2, "repeat_A": {"[1-10]": 4.46, "[11-2]": 0.0}, "highest_hop": 4, "migration_barrier_eV": {"r²SCAN": 1.89, "PBEsol": 1.99, "RPBE": 1.79}}, "lowest_route_along_[11-2]": {"hops_in_a_repeat": 3, "repeat_A": {"[1-10]": 2.23, "[11-2]": 3.86}, "highest_hop": 5, "migration_barrier_eV": {"r²SCAN": 1.93, "PBEsol": 2.03, "RPBE": 1.81}}}], "result": {"in the perfect crystal": {"carried_in_r²SCAN_by": "N as an interstitial", "activation_energy_eV": {"r²SCAN": 0.79, "PBEsol": 0.79, "RPBE": 0.68}}, "along [1-10]": {"carried_in_r²SCAN_by": "N as an interstitial", "activation_energy_eV": {"r²SCAN": 1.89, "PBEsol": 1.99, "RPBE": 1.79}}, "along [11-2]": {"carried_in_r²SCAN_by": "N as an interstitial", "activation_energy_eV": {"r²SCAN": 1.93, "PBEsol": 2.03, "RPBE": 1.81}}, "segregation_energy_eV_negative_if_bound": {"r²SCAN": -2.46, "PBEsol": -2.42, "RPBE": -2.25}, "easiest_top_over_the_lowest_state_in_the_perfect_crystal_eV": {"r²SCAN": -0.56, "PBEsol": -0.42, "RPBE": -0.46}, "easiest_direction_less_the_perfect_crystal_eV": {"r²SCAN": 1.1, "PBEsol": 1.2, "RPBE": 1.1}, "agreement": "The methods agree on the sign. In r²SCAN, PBEsol and RPBE the activation energy is higher along the boundary. They span 0.10 eV, or 8% of the largest.", "with_the_segregation_energy_counted": {"about": "That difference plus the segregation energy is the change in the activation energy of the flux of N, while it's dilute and in equilibrium with the perfect crystal. A strongly bound one soon fills its sites, and then gains less.", "easiest_direction_less_the_perfect_crystal_eV": {"r²SCAN": -1.35, "PBEsol": -1.21, "RPBE": -1.14}, "agreement": "The methods agree on the sign. In r²SCAN, PBEsol and RPBE that flux has a lower activation energy along the boundary. They span 0.21 eV, or 16% of the largest."}, "log10_rates": {"about": "The common logarithm of (kT/h) exp(−E/kT), per second, with that activation energy as E. The prefactor is assumed, and entropies and correlation are left out, so it may be off by a few powers of ten.", "at_100_C": {"easiest direction": {"r²SCAN": -12.6, "PBEsol": -14.0, "RPBE": -11.3, "spread": 2.7}, "perfect crystal": {"r²SCAN": 2.2, "PBEsol": 2.2, "RPBE": 3.7, "spread": 1.5}}, "at_400_C": {"easiest direction": {"r²SCAN": -1.0, "PBEsol": -1.8, "RPBE": -0.3, "spread": 1.5}, "perfect crystal": {"r²SCAN": 7.2, "PBEsol": 7.2, "RPBE": 8.1, "spread": 0.9}}}}, "structures": {"of": "N as an interstitial, at the boundary, relaxed in r²SCAN", "cell_A": [[8.9117, 0.0, 0.0], [4.4559, 7.7178, 0.0], [0.0, 0.0, 27.8113]], "boundary_at_z_A": 13.91, "symbols": "Mo Mo Mo Mo Mo Mo Mo Mo Mo Mo Mo Mo Mo Mo Mo Mo Mo Mo Mo Mo Mo Mo Mo Mo Mo Mo Mo Mo Mo Mo Mo Mo Mo Mo Mo Mo Mo Mo Mo Mo Mo Mo Mo Mo Mo Mo Mo Mo Mo Mo Mo Mo Mo Mo Mo Mo Mo Mo Mo Mo Mo Mo Mo Mo Mo Mo Mo Mo Mo Mo Mo Mo Mo Mo Mo Mo Mo Mo Mo Mo Mo Mo Mo Mo Mo Mo Mo Mo Mo Mo Mo Mo Mo Mo Mo Mo Mo Mo Mo Mo Mo Mo Mo Mo Mo Mo Mo Mo Mo Mo Mo Mo Mo Mo Mo Mo Mo Mo Mo Mo N", "lowest_form_A": [[3.34, 1.93, 0.01], [1.06, 0.78, 1.22], [5.52, 3.34, 1.92], [5.62, 3.09, 25.91], [1.17, 0.51, 26.6], [5.57, 5.79, 0.01], [3.29, 4.64, 1.22], [7.74, 7.2, 1.92], [7.85, 6.95, 25.91], [3.4, 4.37, 26.6], [7.8, 1.93, 0.01], [5.51, 0.78, 1.22], [9.97, 3.34, 1.92], [10.08, 3.09, 25.91], [5.63, 0.51, 26.6], [10.03, 5.79, 0.01], [7.74, 4.64, 1.22], [12.2, 7.2, 1.92], [12.31, 6.95, 25.91], [7.85, 4.37, 26.6], [3.29, 2.06, 2.86], [1.07, 0.76, 3.78], [5.52, 3.33, 4.67], [3.29, 2.04, 5.58], [1.07, 0.75, 6.5], [5.53, 3.31, 7.4], [3.31, 2.02, 8.32], [1.08, 0.73, 9.22], [5.54, 3.3, 10.11], [3.32, 2.01, 11.04], [1.09, 0.7, 12.04], [5.57, 3.31, 12.69], [3.38, 1.95, 13.91], [5.63, 3.16, 15.13], [1.14, 0.59, 15.78], [3.38, 1.86, 16.78], [5.61, 3.14, 17.71], [1.16, 0.56, 18.61], [3.39, 1.84, 19.5], [5.61, 3.12, 20.42], [1.16, 0.54, 21.32], [3.39, 1.82, 22.25], [5.62, 3.1, 23.15], [1.16, 0.53, 24.04], [3.4, 1.8, 24.97], [5.52, 5.92, 2.86], [3.29, 4.62, 3.79], [7.75, 7.19, 4.67], [5.52, 5.9, 5.57], [3.3, 4.61, 6.49], [7.76, 7.17, 7.4], [5.53, 5.88, 8.31], [3.3, 4.59, 9.22], [7.76, 7.17, 10.11], [5.54, 5.86, 11.03], [3.32, 4.56, 11.97], [7.82, 7.15, 12.68], [5.61, 5.89, 13.9], [7.87, 7.02, 15.14], [3.39, 4.44, 15.84], [5.6, 5.71, 16.77], [7.82, 7.01, 17.71], [3.38, 4.42, 18.6], [5.61, 5.7, 19.51], [7.84, 6.98, 20.42], [3.39, 4.4, 21.33], [5.62, 5.68, 22.25], [7.85, 6.96, 23.15], [3.39, 4.39, 24.04], [5.62, 5.66, 24.97], [7.74, 2.06, 2.86], [5.52, 0.76, 3.79], [9.98, 3.33, 4.67], [7.75, 2.04, 5.58], [5.53, 0.74, 6.49], [9.98, 3.32, 7.4], [7.76, 2.02, 8.32], [5.54, 0.73, 9.22], [10.0, 3.28, 10.11], [7.76, 2.0, 11.05], [5.55, 0.72, 11.98], [10.03, 3.31, 12.69], [7.9, 1.91, 13.92], [10.09, 3.19, 15.14], [5.6, 0.58, 15.86], [7.83, 1.86, 16.79], [10.07, 3.12, 17.71], [5.61, 0.56, 18.6], [7.84, 1.84, 19.51], [10.07, 3.12, 20.42], [5.62, 0.54, 21.33], [7.85, 1.82, 22.25], [10.08, 3.1, 23.15], [5.62, 0.53, 24.04], [7.85, 1.8, 24.97], [9.97, 5.92, 2.86], [7.75, 4.62, 3.79], [12.2, 7.19, 4.67], [9.98, 5.9, 5.57], [7.75, 4.61, 6.49], [12.21, 7.17, 7.4], [9.98, 5.88, 8.32], [7.76, 4.58, 9.22], [12.23, 7.16, 10.09], [9.98, 5.86, 11.02], [7.78, 4.57, 11.97], [12.13, 7.07, 12.64], [10.02, 5.78, 13.91], [12.18, 6.96, 15.18], [7.83, 4.44, 15.85], [10.04, 5.7, 16.8], [12.3, 7.0, 17.73], [7.83, 4.42, 18.6], [10.06, 5.7, 19.5], [12.29, 6.98, 20.43], [7.84, 4.4, 21.33], [10.07, 5.68, 22.25], [12.3, 6.96, 23.15], [7.85, 4.39, 24.04], [10.08, 5.66, 24.97], [0.26, 0.15, 13.91]], "top_of_the_easiest_route_A": [[3.34, 1.93, 0.01], [1.06, 0.78, 1.22], [5.52, 3.34, 1.92], [5.62, 3.09, 25.91], [1.17, 0.51, 26.6], [5.57, 5.79, 0.01], [3.29, 4.64, 1.22], [7.74, 7.2, 1.92], [7.85, 6.95, 25.91], [3.4, 4.37, 26.6], [7.8, 1.93, 0.01], [5.51, 0.78, 1.22], [9.97, 3.34, 1.92], [10.08, 3.09, 25.91], [5.63, 0.51, 26.6], [10.03, 5.79, 0.01], [7.74, 4.64, 1.22], [12.2, 7.2, 1.92], [12.31, 6.95, 25.91], [7.85, 4.37, 26.6], [3.29, 2.08, 2.85], [1.07, 0.79, 3.79], [5.52, 3.38, 4.67], [3.29, 2.1, 5.57], [1.06, 0.82, 6.49], [5.53, 3.4, 7.4], [3.3, 2.12, 8.3], [1.07, 0.84, 9.22], [5.51, 3.41, 10.09], [3.3, 2.12, 11.03], [1.09, 0.84, 11.94], [5.51, 3.4, 12.68], [3.34, 1.91, 13.89], [5.56, 3.07, 15.14], [1.12, 0.44, 15.79], [3.38, 1.73, 16.79], [5.63, 3.01, 17.73], [1.14, 0.45, 18.58], [3.38, 1.74, 19.51], [5.62, 3.03, 20.42], [1.16, 0.46, 21.33], [3.39, 1.76, 22.25], [5.62, 3.05, 23.15], [1.16, 0.5, 24.04], [3.4, 1.78, 24.97], [5.52, 5.93, 2.85], [3.29, 4.65, 3.78], [7.75, 7.24, 4.67], [5.52, 5.95, 5.58], [3.3, 4.68, 6.49], [7.75, 7.26, 7.4], [5.53, 5.98, 8.32], [3.3, 4.7, 9.22], [7.76, 7.27, 10.1], [5.5, 6.0, 11.06], [3.31, 4.73, 12.04], [7.76, 7.25, 12.7], [5.62, 5.74, 13.92], [7.84, 6.92, 15.15], [3.37, 4.19, 15.91], [5.62, 5.59, 16.8], [7.84, 6.91, 17.71], [3.38, 4.3, 18.63], [5.62, 5.6, 19.51], [7.84, 6.9, 20.41], [3.39, 4.33, 21.34], [5.62, 5.62, 22.25], [7.85, 6.91, 23.15], [3.39, 4.35, 24.04], [5.62, 5.64, 24.97], [7.74, 2.08, 2.85], [5.52, 0.79, 3.79], [9.98, 3.38, 4.67], [7.75, 2.1, 5.57], [5.53, 0.82, 6.49], [9.98, 3.4, 7.4], [7.75, 2.12, 8.31], [5.53, 0.84, 9.22], [10.01, 3.41, 10.09], [7.76, 2.14, 11.0], [5.52, 0.83, 11.96], [10.02, 3.41, 12.67], [7.78, 2.37, 13.77], [10.09, 3.07, 15.13], [5.64, 0.45, 15.79], [7.84, 1.72, 16.73], [10.04, 3.01, 17.72], [5.62, 0.46, 18.58], [7.84, 1.73, 19.52], [10.07, 3.03, 20.42], [5.62, 0.46, 21.33], [7.85, 1.76, 22.25], [10.08, 3.05, 23.15], [5.62, 0.5, 24.04], [7.85, 1.78, 24.97], [9.97, 5.93, 2.85], [7.75, 4.65, 3.79], [12.2, 7.23, 4.67], [9.98, 5.95, 5.58], [7.75, 4.68, 6.49], [12.21, 7.26, 7.4], [9.98, 5.98, 8.32], [7.76, 4.71, 9.22], [12.22, 7.26, 10.12], [10.02, 6.0, 11.06], [7.76, 4.73, 11.88], [12.22, 7.37, 12.75], [9.98, 5.76, 13.92], [12.29, 6.56, 15.15], [7.83, 4.35, 15.88], [10.05, 5.59, 16.8], [12.29, 6.85, 17.76], [7.84, 4.3, 18.6], [10.06, 5.6, 19.51], [12.3, 6.89, 20.43], [7.84, 4.33, 21.33], [10.07, 5.62, 22.25], [12.3, 6.91, 23.15], [7.85, 4.35, 24.04], [10.08, 5.64, 24.97], [-1.06, 0.74, 14.76]]}, "run_times": ["search for forms and paths on the learned potential PET-MAD, 14 runs (120 to 129 atoms): 1 to 1,294 s each on 8 vCPUs (AMD EPYC, AMD EPYC 9755, Intel Xeon).", "search for forms and paths on the learned potential PET-MAD, 2 runs (120 to 121 atoms): 14 to 3,093 s each on 16 vCPUs (Intel Xeon, Intel Xeon 6975P-C).", "r²SCAN relaxations of forms, paths and saddles in the DFT code, in which at least one calculation stopped for want of memory, 7 runs: 863 to 3,161 s each on 8 vCPUs (AMD EPYC, Intel Xeon).", "r²SCAN relaxations of forms, paths and saddles in the DFT code, 7 runs (120 to 121 atoms): 417 to 4,212 s each on 16 vCPUs (AMD EPYC, Intel Xeon).", "r²SCAN relaxations of forms, paths and saddles in the DFT code, 23 runs (120 to 129 atoms): 221 to 11,683 s each on 8 vCPUs (AMD EPYC, Intel Xeon).", "force constants on the learned potential PET-MAD, from which DFT's optimiser starts (120 atoms): 35 s on 8 vCPUs (AMD EPYC 9755).", "r²SCAN relaxations of forms, paths and saddles in the DFT code (120 atoms): 14 s on one H100.", "r²SCAN single point, with a search for lower electronic states, in the DFT code, 6 runs (120 to 129 atoms): 36 to 57 s each on one H100.", "PBEsol stresses of the perfect crystal, for its lattice, in the DFT code (1 atoms): 5 s on 16 vCPUs (AMD EPYC).", "PBEsol single point, with a search for lower electronic states, in the DFT code, 9 runs (120 to 129 atoms): 23 to 46 s each on one H100.", "RPBE stresses of the perfect crystal, for its lattice, in the DFT code (1 atoms): 4 s on 16 vCPUs (AMD EPYC).", "RPBE single point, with a search for lower electronic states, in the DFT code, 9 runs (120 to 129 atoms): 18 to 41 s each on one H100.", "r²SCAN single point, with a search for lower electronic states, in the DFT code, 9 runs (121 to 128 atoms): 387 to 1,698 s each on 16 vCPUs (AMD EPYC, Intel Xeon).", "PBEsol single point, with a search for lower electronic states, in the DFT code (128 atoms): 217 s on 16 vCPUs (AMD EPYC).", "RPBE single point, with a search for lower electronic states, in the DFT code (128 atoms): 160 s on 16 vCPUs (AMD EPYC)."]}